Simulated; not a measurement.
{"formula": "Y8IrCu2", "space_group": "C2/m", "property": "orbital make-up of the electronic states", "method": {"name": "r²SCAN, with Löwdin's projections of the states", "program": "our DFT code", "known_error": "In our tests on 61 crystals, our DFT code and VASP agreed within 0.05 eV on a centre and 1 point on a share nine times in ten, but another choice of orbitals often changes a share by 10 to 60% of itself, and typically moves a centre by 0.1 eV, or by 0.3 for an early metal's d and 0.7 for a metal's p."}, "notes": ["Our DFT code projects the states on free atoms' orbitals, made orthogonal by Löwdin's method, and our own script averages over energy, so counts and shares are approximate.", "A shell's centre is the mean energy of the middle 80% of its filled states, over all its element's atoms, and its marks are the means around their 10% and 90% points. Its count includes its share of the bonds, so a formally empty shell has one too.", "Energies are from the Fermi level, and states are counted down to −12 eV, or −17 for Y 4d. A shell may have gaps between its marks, so its centre is a mean and needn't be a level. Weight in a distant band can pull a mark far out, and the centre too.", "Densities of states are of both spins, and are converged to about 5%, except beside narrow peaks and in dips. Those at the Fermi level are averaged over about 0.1 eV, so beside a steep edge they take in its tail.", "The rest of the states lies in shells that aren't named, such as most elements' outer s, or in no orbital, as between the atoms. Most metals' empty p shells aren't projected on, so their neighbours' counts and shares take in part of that weight.", "The d shell of Y is wide enough to take in part of the neighbours' states, so its weight in the filled states and at the Fermi level can be too high.", "These states are calculated without spin–orbit coupling, which would split Ir 5d."], "caution": "The crystal's structure or ground state is in some doubt; see the notes after the results.", "values": {"filled_shells": {"Y 4d": {"electrons_per_atom": 2.1, "centre_eV": -1.45, "lower_mark_eV": -3.4, "upper_mark_eV": -0.3}, "Ir 5d": {"electrons_per_atom": 8.0, "centre_eV": -2.76, "lower_mark_eV": -3.1, "upper_mark_eV": -2.1}, "Cu 3d": {"electrons_per_atom": 9.6, "centre_eV": -3.22, "lower_mark_eV": -3.4, "upper_mark_eV": -3.0}}, "states_at_the_fermi_level_per_eV_per_atom": 0.66, "mean_states_per_eV_per_atom_in_ranges_from_the_fermi_level": {"−1.5 to 0 eV": 0.8, "−0.3 to 0 eV": 0.75, "0 to 0.3 eV": 0.6, "0 to 1.5 eV": 1.04}, "shares_at_the_fermi_level_percent": {"Y 4d": 77, "Ir 5d": 2, "Cu 3d": 2, "the rest": 19}, "states_at_the_fermi_level_per_eV_per_atom_of_its_element": {"Y 4d": 0.69, "Ir 5d": 0.17, "Cu 3d": 0.065}}, "structure": {"cell": {"a": 17.379, "b": 5.116, "c": 6.68, "beta": 106.75}, "sites": [["Y", "4i", 0.0892, 0, 0.4373], ["Y", "4i", 0.1674, 0, 0.9771], ["Y", "4i", 0.3008, 0, 0.6718], ["Y", "4i", 0.4655, 0, 0.2036], ["Ir", "2a", 0, 0, 0], ["Cu", "4i", 0.3148, 0, 0.2749]], "relaxed_in": "r²SCAN", "starting_structure": "a guess, made by putting other elements into a known structure and scaling its cell"}, "ground_state": {"method": "r²SCAN", "program": "our DFT code", "energy_above_hull_meV_per_atom": 35, "magnetic_order": "ferromagnetic", "kind_of_order_is_decided_in_this_method": false}, "notes_on_the_results": {"notes": ["Within 1.5 eV of the Fermi level the density of states, per eV and atom and averaged over about 0.1 eV, is highest (1.51) at +1.30 eV. Within 1.5 eV of the Fermi level it is lowest (0.39) at −1.40 eV.", "The remaining notes are on the crystal's structure and ground state.", "The magnetic order is undecided, since a rougher run with opposed spins, which are slight within the atomic spheres, ended near or below parallel spins and wasn't followed up. DFT often gives a metal weak moments that the real one lacks, so this one's may not be real."]}, "run_times": {"this_property": ["Our DFT code, r²SCAN single point with density of states (11 atoms, 294 k-points, 2,156-point k-mesh for the density of states, spin-polarised): 2.0 min on 16 vCPUs (AMD EPYC)."]}}